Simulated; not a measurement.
{"formula": "La2Ag2In", "space_group": "Cmmm", "property": "plasma frequency and Fermi velocity", "method": {"name": "r²SCAN", "program": "The DFT code and BoltzTraP2 26.3.1", "known_error": "In our tests on 28 metals, its plasma frequencies missed the measured ones by 13% in the median and were mostly too high, most of all in the magnets Fe and FeSn, at 1.7 and 2.6 times the measured."}, "notes": ["BoltzTraP2 interpolated the bands from 1870 irreducible k-points. The sums over the Fermi surface are at 300 K, without spin–orbit coupling. The plasma frequency is Drude's, unscreened. All electrons are taken to have one mean free path λ, which isn't calculated. Correlations that make electrons heavier are left out."], "caution": "The crystal's structure or ground state is in some doubt; see the notes after the results.", "structure": {"cell": {"a": 4.739, "b": 15.21, "c": 3.709}, "sites": [["La", "4i", 0, 0.1196, 0], ["Ag", "4j", 0, 0.3007, 0.5], ["In", "2c", 0.5, 0, 0.5]], "relaxed_in": "r²SCAN", "starting_structure": "a guess, made by putting other elements into another crystal's structure, and relaxing or resizing it with learned potentials"}, "values": {"plasma_frequency_eV": 3.5, "rms_fermi_velocity_1e5_m_per_s": 4.1, "resistivity_times_mean_free_path_1e-16_ohm_m2": 18.4, "lowest_plasma_frequency_eV": 3.04, "highest_plasma_frequency_eV": 4.07, "resistivity_times_mean_free_path_along_best_axis_1e-16_ohm_m2": 13.8, "resistivity_times_mean_free_path_along_worst_axis_1e-16_ohm_m2": 23.9}, "ground_state": {"method": "r²SCAN", "program": "dft", "energy_above_hull_meV_per_atom": 0, "magnetic_order": "none"}, "notes_on_the_results": {"notes": ["The plasma frequency is 4.07 eV along c, 3.31 along a and 3.04 along b, with a root mean square of 3.50. On their own k-mesh, these sums have 0.75 states per eV and atom at the Fermi level.", "The resistivity times λ is 13.8 × 10⁻¹⁶ Ω m² along c, 20.4 along a and 23.9 along b, with a harmonic mean of 18.4.", "The remaining notes are on the crystal's structure and ground state.", "Learned potentials relaxed some other structures of this formula and put them higher, and DFT didn't calculate them, so one may still be lower."]}, "run_times": {"this_property": ["r²SCAN single point with band energies, 2 runs (5 atoms, 336 k-points): 15 s (bands at 110 k-points) and 20 s (bands at 285 k-points) on 4 vCPUs (AMD EPYC).", "r²SCAN single point with band energies, 5 runs (5 atoms, 336 k-points): from 9 s (bands at 320 k-points) to 24 s (bands at 1,870 k-points) on 16 vCPUs (AMD EPYC), summing to 65 s.", "BoltzTraP2, band interpolation and Boltzmann transport, 4 runs (5 atoms, 5 bands): from 3 s (110 irreducible k-points) to 20 s (1,870 irreducible k-points) on 4 vCPUs (AMD EPYC), summing to 32 s.", "Together these used 22 vCPU-minutes."]}}